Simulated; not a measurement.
{"material": "Fd-3m TiW(100) [bcc (100)] on P3₂21 SiO₂(01-11)", "family": "metals on semiconductors and insulators", "design": {"substrate": "SiO2", "film": "TiW", "fit": 1}, "method": "One abrupt interface between two stoichiometric slabs in vacuum, at 0 K, with the film strained to the substrate. Indices are on the axes of each space group's standard setting. Each crystal was relaxed beforehand in r²SCAN+rVV10 in VASP. The learned potential PET-MAD ranked its faces and endings, and with D3 chose the arrangement, and but for magnetic metals and some other magnets set the film's thinning and inner displacements and each slab's far face, which DFT holds as they are. r²SCAN+rVV10 in our DFT code (PAW, 480 eV, dipole correction) relaxed up to 6 Å on each side of the interface, and the same atoms of each slab alone, for up to three pairs of endings. The values are those of the pair with the highest work of separation less the cost of its two cuts, which is the potential's less what the bare slabs gain in DFT. That pair's bare substrate is then looked up in a table, made once beforehand, of the slabs that this library's calculations relaxed for the same cut of that face. The lowest in the same cell and on the same k-mesh is taken, unless one on another mesh, or in a smaller cell that tiles this one, is clearly lower. Any with more paired anions is passed over. The table's slab is run as it stands, in this cell and on this k-mesh, and here it's 0.73 J/m² lower than the search's own. So the work of separation, the substrate's bare levels and the dipole are that slab's. The bare film is the search's own, and may not be its lowest. The field that carries the joined cell's band edges to the interface is still fitted with the search's own slab. Band edges are those of the unstrained bulk crystals in HSE06, plus any spin–orbit shift, lined up by the atoms' potentials in each slab's middle, and followed to the interface along any field there.", "check_against_measurements": {"summary": "The barriers were compared with published measurements on 249 pairs, whatever face was measured and with a pair's two barriers related by its measured gap, and were 0.45 eV off for electrons and 0.53 for holes (root mean square), with the largest misses on wide gaps. Their differences between two substrates under one metal beat predicting none, though for electrons only narrowly without the gaps of over 5 eV, but those between two metals on one substrate didn't: they were 0.44 eV off against 0.38, though 70% of those measured at 0.2 eV or more had the right sign. The works were compared with those of 62 pairs, mostly from liquid drops on ceramics or glass and then raised by 28% (the median by which the solid metals' calculated surface energies exceed their liquids' measured surface tensions), and were 0.76 J/m² too high on average, most of all on nitrides, SiC and diamond, and their differences were worse than predicting none (1.04 against 0.54 J/m²). The dipole is unchecked. Where two metals' barriers were calculated to differ by 0.65 eV or more, the measured difference was typically a third of that, so a ranking of metals is the calculation's, and may not hold in real contacts. The 25 electron barriers that were calculated at 0.6 eV or less, with 1.5 eV or more for holes, were 0.5 eV too low on average. About a fifth of the library was added after this comparison: most of its magnets, ordered alloys and semimetals, every crystal of over 24 atoms, and those with Pr, Nd or a noble gas. Eleven electron barriers with those metals, seven of them Cr's, were then 0.77 eV off, or 0.43 without Cr on BN, which was 2.2 eV too low. Three more were stopped unfinished.", "properties": {"electron barrier": {"bar": "missed, with an error in a change of substrate of 0.63 eV, against a bar of 0.40 and 1.31 for predicting no change", "least_change_taken_as_resolved": "0.65 eV"}, "hole barrier": {"bar": "missed, with an error in a change of substrate of 0.80 eV, against a bar of 0.40 and 1.71 for predicting no change", "least_change_taken_as_resolved": "0.8 eV"}}, "failed": {"a barrier's change between two metals on one substrate": "an error of 0.44 eV, against a bar of 0.40 and 0.38 for predicting no change", "work of separation": "an error in a change of 1.04 J/m², against a bar of 0.45 and 0.54 for predicting no change"}}, "known_limit": "Against measurements of liquid metals on crystals with a gap, this method's works of separation did worse than predicting no change. They are those of ideal, clean faces, and can be many times the measured ones, above all on diamond, SiC and nitrides.", "warnings": ["TiW is a small ordered cell, which stands for a crystal whose mixed atoms are usually disordered.", "Nothing tests how far the two crystals would react in time, or whether this interface could be grown. Other faces, endings or oxygen contents can give very different values."], "caution": "Some of these results are doubtful; see the notes after them.", "substrate": {"formula": "SiO2", "space_group": "P3_221", "lattice_lengths_A": [4.874, 4.874, 5.383], "face": "(01-11)", "cells_in_the_ending": 1, "outer_planes_before_relaxing": "O, SiO at 0.9 Å, SiO₂ at 1.3 Å, SiO at 1.7 Å", "on_the_relaxed_bare_face": "each element's outermost atom lies at a depth of 0.0 Å for O and 0.9 Å for Si", "hse06_gap_eV": 7.86, "r2scan_rvv10_gap_without_spin_orbit_coupling_eV": 6.59, "spin_orbit_coupling_included": false, "bare_ionisation_energy_eV": 9.22, "bare_electron_affinity_eV": 1.36}, "film": {"formula": "TiW", "space_group": "Fd-3m", "lattice_lengths_A": [6.341, 6.341, 6.341], "face": "(100)", "cells_in_the_ending": 1, "outer_planes_before_relaxing": "TiW, TiW at 1.6 Å", "on_the_relaxed_bare_face": "each element's outermost atom lies at a depth of 0.0 Å for Ti and 0.3 Å for W", "note": "The lattice lengths are the unstrained crystal's, and the bare levels the strained film's.", "bare_work_function_eV": 3.85}, "fit": "5 cells of TiW(100) on 3 of SiO₂(01-11), with [031] along [10-1-1], in 100.0 Å² and 242 atoms; the film is strained by +3.1% and −3.5% in the plane and +0.5% along its normal", "values": {"electron_barrier_eV": 2.68, "hole_barrier_eV": 5.18, "work_of_separation_J_per_m2": 2.01, "shortest_distance_across_A": 1.95, "interface_dipole_eV": -0.19}, "standard_errors": {"electron_barrier_eV": 0.08, "hole_barrier_eV": 0.08, "interface_dipole_eV": 0.08}, "definitions": {"electron_barrier_eV": "The substrate's conduction edge less the Fermi level.", "hole_barrier_eV": "The Fermi level less the substrate's valence edge.", "work_of_separation_J_per_m2": "The energy to part the interface into two relaxed slabs, with the film still strained.", "shortest_distance_across_A": "The shortest distance between an atom of the substrate and one of the film.", "interface_dipole_eV": "How far joining raises the film's levels against the substrate's, from where a common vacuum level puts them.", "standard_errors": "Rough allowances for tied endings, a field in a slab, charge in r²SCAN's bands or a semimetal's gap on the k-mesh. They aren't statistical, and leave out the method's own error."}, "search": ["the learned potential PET-MAD, with D3's dispersion, relaxed 32 placings, and has a work of separation of 2.95 J/m² for this one, against its own bare slabs", "SiO₂ ends, before relaxing and in one cell of its face, in O, SiO at 0.9 Å, SiO₂ at 1.3 Å, SiO at 1.7 Å", "TiW ends, before relaxing and in one cell of its face, in TiW, TiW at 1.6 Å", "TiW's indices are on its ordered cell's axes, and its (100) is the (100) face of its parent bcc"], "other_endings": [], "bonding": "shortest distance across 1.95 Å (Ti–O, the film's atom first); contacts within 1.17 times their covalent radii and 0.7 Å of both atoms' shortest: Ti–O 7.0 per nm² at 1.95–2.58 Å, W–O 3.0 per nm² at 2.11–2.31 Å, W–Si 3.0 per nm² at 2.50–2.65 Å", "structure": {"cell_A": [[7.311, 6.84, 0.0], [-7.311, 6.84, 0.0], [0.0, 0.0, 44.8]], "symbols": "O Si O O Si O O Si O O Si O O Si O O Si O O Si O O Si O O Si O O Si O O Si O O Si O O Si O O Si O O Si O O Si O O Si O O Si O O Si O O Si O O Si O O Si O O Si O O Si O O Si O O Si O O Si O O Si O O Si O O Si O O Si O O Si O O Si O O Si O O Si O O Si O O Si O O Si O O Si O O Si O O Si O O Si O O Si O O Si O O Si O O Si O O Si O O Si O O Si O O Si O O Si O O Si O O Si O O Si O Ti W Ti W Ti W Ti W Ti W Ti W Ti W Ti W Ti W Ti W Ti W Ti W Ti W Ti W Ti W Ti W Ti W Ti W Ti W Ti W Ti W Ti W Ti W Ti W Ti W Ti W Ti W Ti W Ti W Ti W Ti W Ti W Ti W Ti W Ti W Ti W Ti W Ti W Ti W Ti W", "substrate_atoms": 162, "positions_from_the_learned_potential_A": [[1.11, 12.32, 6.67], [1.37, 7.4, 8.64], [-0.63, 10.31, 7.47], [2.32, 8.46, 7.94], [0.29, 11.66, 7.79], [-0.13, 7.83, 8.49], [-3.23, 5.86, 8.58], [-1.13, 9.11, 8.36], [1.14, 11.15, 9.15], [-1.34, 9.55, 9.92], [1.16, 11.54, 10.68], [1.71, 7.68, 10.59], [-5.16, 5.97, 10.96], [2.61, 9.08, 11.11], [-0.26, 11.98, 11.31], [1.58, 10.23, 11.54], [-3.71, 6.33, 11.53], [-1.33, 8.76, 12.37], [-3.77, 6.65, 13.11], [-1.31, 9.02, 13.96], [1.67, 11.96, 14.11], [-0.35, 10.28, 14.28], [-4.7, 6.4, 14.4], [2.09, 9.36, 14.51], [-0.76, 7.69, 14.69], [1.13, 10.62, 14.83], [-3.77, 6.16, 15.69], [1.11, 10.88, 16.43], [-3.74, 6.42, 17.28], [-0.76, 9.35, 17.43], [2.09, 7.68, 17.6], [0.17, 10.64, 17.72], [-5.22, 6.76, 17.83], [-3.2, 5.08, 18.01], [-1.31, 8.02, 18.16], [1.11, 10.39, 19.01], [-1.33, 8.28, 19.75], [1.15, 10.68, 20.58], [-3.09, 6.77, 20.81], [-5.2, 5.1, 20.89], [2.56, 8.04, 21.0], [-0.34, 11.02, 21.1], [1.68, 9.35, 21.32], [-3.72, 5.43, 21.44], [-1.31, 8.03, 22.46], [-3.81, 5.76, 23.03], [-1.23, 8.07, 24.06], [1.76, 10.81, 23.89], [-0.06, 9.05, 24.72], [-4.71, 5.31, 24.26], [2.63, 8.52, 24.93], [-5.69, 6.58, 24.67], [1.44, 9.74, 25.13], [-3.79, 5.03, 25.56], [3.54, 5.48, 6.67], [-3.5, 7.4, 8.64], [1.81, 3.47, 7.47], [-2.55, 8.46, 7.94], [2.73, 4.82, 7.79], [-5.01, 7.83, 8.49], [-0.79, 12.7, 8.58], [1.31, 2.27, 8.36], [3.58, 4.31, 9.15], [1.1, 2.71, 9.92], [3.59, 4.7, 10.68], [-3.16, 7.68, 10.59], [4.59, 5.97, 10.96], [-2.26, 9.08, 11.11], [2.18, 5.14, 11.31], [-3.29, 10.23, 11.54], [6.03, 6.33, 11.53], [1.11, 1.92, 12.37], [5.98, 6.65, 13.11], [1.13, 2.18, 13.96], [4.11, 5.11, 14.11], [2.09, 3.44, 14.28], [5.05, 6.4, 14.4], [-2.78, 9.36, 14.51], [-5.64, 7.69, 14.69], [3.57, 3.78, 14.83], [5.98, 6.16, 15.69], [3.54, 4.04, 16.43], [6.01, 6.42, 17.28], [1.67, 2.51, 17.43], [-2.78, 7.68, 17.6], [2.61, 3.8, 17.72], [4.53, 6.76, 17.83], [-0.76, 11.92, 18.01], [1.13, 1.18, 18.16], [3.54, 3.55, 19.01], [1.11, 1.44, 19.75], [3.53, 3.82, 20.59], [6.42, 6.76, 20.58], [4.48, 5.08, 20.9], [-2.22, 8.1, 21.08], [2.06, 4.18, 21.15], [-3.22, 9.34, 21.32], [-1.33, 12.26, 21.35], [-6.47, 7.54, 22.31], [5.98, 5.66, 22.96], [-6.13, 7.93, 23.81], [3.96, 4.14, 23.83], [2.31, 2.21, 23.73], [5.05, 5.27, 24.2], [-2.62, 8.58, 24.76], [4.3, 6.65, 24.66], [-3.9, 9.71, 24.73], [-1.43, 11.61, 25.49], [-1.33, 5.48, 6.67], [6.24, 7.4, 8.64], [-3.07, 3.47, 7.47], [-0.11, 1.62, 7.94], [-2.14, 4.82, 7.79], [4.74, 7.83, 8.49], [1.65, 5.86, 8.58], [3.75, 9.11, 8.36], [-1.29, 4.31, 9.15], [3.54, 9.55, 9.92], [-1.28, 4.7, 10.68], [-0.72, 0.84, 10.59], [-0.29, 5.97, 10.96], [0.17, 2.24, 11.11], [-2.69, 5.14, 11.31], [-0.86, 3.39, 11.54], [1.16, 6.33, 11.53], [3.54, 8.76, 12.37], [1.11, 6.65, 13.11], [3.57, 9.02, 13.96], [-0.76, 5.11, 14.11], [-2.78, 3.44, 14.28], [0.17, 6.4, 14.4], [-0.35, 2.52, 14.51], [4.11, 7.69, 14.69], [-1.31, 3.78, 14.83], [1.11, 6.16, 15.69], [-1.33, 4.04, 16.43], [1.13, 6.42, 17.28], [4.11, 9.35, 17.43], [-0.35, 0.84, 17.6], [-2.26, 3.8, 17.72], [-0.35, 6.76, 17.83], [1.67, 5.08, 18.01], [3.57, 8.02, 18.16], [-1.33, 3.55, 19.01], [3.54, 8.28, 19.75], [-1.32, 3.82, 20.6], [1.62, 6.77, 20.65], [-0.39, 5.09, 20.93], [0.08, 1.16, 20.96], [-2.79, 4.14, 21.17], [-0.76, 2.48, 21.31], [1.1, 5.45, 21.41], [3.37, 7.7, 22.38], [1.06, 5.85, 22.99], [3.81, 8.01, 23.88], [-0.43, 3.99, 24.05], [-2.35, 2.28, 23.89], [0.23, 5.43, 24.3], [-0.04, 1.48, 24.84], [-0.95, 6.55, 24.63], [-1.17, 2.78, 24.92], [1.24, 5.58, 25.56], [-1.54, 7.87, 38.13], [1.4, 9.23, 37.87], [0.66, 7.18, 36.53], [-0.8, 9.92, 36.52], [1.39, 9.23, 34.95], [-1.53, 7.86, 34.91], [-0.8, 9.92, 33.33], [0.66, 7.18, 33.33], [-1.53, 7.88, 31.75], [1.38, 9.23, 31.76], [0.64, 7.19, 30.09], [-0.78, 9.91, 30.14], [1.37, 9.17, 28.51], [-1.51, 7.86, 28.47], [-0.7, 10.14, 26.74], [0.64, 7.0, 27.13], [2.85, 6.5, 38.13], [5.79, 7.86, 37.87], [5.04, 5.81, 36.53], [3.58, 8.55, 36.52], [5.78, 7.86, 34.95], [2.85, 6.5, 34.91], [3.58, 8.55, 33.33], [5.05, 5.81, 33.33], [2.85, 6.49, 31.75], [5.78, 7.85, 31.77], [5.05, 5.81, 30.12], [3.56, 8.52, 30.2], [5.79, 7.85, 28.54], [2.83, 6.48, 28.55], [3.6, 8.61, 26.91], [5.06, 5.79, 27.18], [-3.0, 3.77, 38.13], [-0.06, 5.12, 37.87], [-0.8, 3.07, 36.53], [-2.26, 5.81, 36.52], [-0.07, 5.13, 34.95], [-3.0, 3.76, 34.91], [-2.27, 5.81, 33.33], [-0.8, 3.08, 33.33], [-3.01, 3.76, 31.77], [-0.07, 5.14, 31.76], [-0.79, 3.06, 30.22], [-2.29, 5.85, 30.18], [-0.1, 5.15, 28.62], [-3.05, 3.75, 28.68], [-2.45, 5.62, 26.84], [-0.95, 3.11, 27.38], [1.39, 2.4, 38.13], [-2.99, 10.6, 37.87], [-3.73, 8.55, 36.53], [2.12, 4.44, 36.52], [-3.0, 10.6, 34.95], [1.39, 2.39, 34.91], [2.12, 4.45, 33.33], [-3.73, 8.55, 33.33], [1.41, 2.39, 31.76], [-2.99, 10.6, 31.75], [-3.71, 8.56, 30.09], [2.13, 4.43, 30.18], [-2.95, 10.6, 28.55], [1.41, 2.38, 28.53], [2.14, 4.43, 26.89], [-3.7, 8.66, 27.13], [-0.08, 11.98, 38.13], [-4.45, 6.49, 37.87], [2.12, 11.28, 36.53], [-6.65, 7.18, 36.52], [-4.46, 6.5, 34.95], [-0.07, 11.97, 34.91], [-6.65, 7.18, 33.33], [2.12, 11.29, 33.33], [-0.07, 11.97, 31.75], [-4.46, 6.51, 31.76], [2.11, 11.27, 30.15], [-6.63, 7.19, 30.16], [-4.46, 6.56, 28.57], [-0.05, 12.0, 28.57], [-6.6, 7.21, 26.71], [2.1, 11.22, 27.16]], "relaxed_positions_A": [[1.11, 12.32, 6.67], [1.37, 7.4, 8.64], [-0.63, 10.31, 7.47], [2.32, 8.46, 7.94], [0.29, 11.66, 7.79], [-0.13, 7.83, 8.49], [-3.23, 5.86, 8.58], [-1.13, 9.11, 8.36], [1.14, 11.15, 9.15], [-1.34, 9.55, 9.92], [1.16, 11.54, 10.68], [1.71, 7.68, 10.59], [-5.16, 5.97, 10.96], [2.61, 9.08, 11.11], [-0.26, 11.98, 11.31], [1.58, 10.23, 11.54], [-3.71, 6.33, 11.53], [-1.33, 8.76, 12.37], [-3.77, 6.65, 13.11], [-1.31, 9.02, 13.96], [1.67, 11.96, 14.11], [-0.35, 10.28, 14.28], [-4.7, 6.4, 14.4], [2.09, 9.36, 14.51], [-0.76, 7.69, 14.69], [1.13, 10.62, 14.83], [-3.77, 6.16, 15.69], [1.11, 10.88, 16.43], [-3.74, 6.42, 17.28], [-0.76, 9.35, 17.43], [2.09, 7.68, 17.6], [0.17, 10.64, 17.72], [-5.22, 6.76, 17.83], [-3.2, 5.08, 18.01], [-1.31, 8.02, 18.16], [1.11, 10.39, 19.01], [-1.33, 8.28, 19.75], [1.15, 10.68, 20.6], [-3.09, 6.76, 20.79], [-5.19, 5.1, 20.88], [2.58, 8.04, 21.03], [-0.34, 11.03, 21.08], [1.66, 9.33, 21.3], [-3.71, 5.43, 21.45], [-1.24, 8.01, 22.4], [-3.76, 5.75, 23.03], [-1.18, 8.08, 24.03], [1.83, 10.8, 23.88], [-0.01, 9.05, 24.64], [-4.66, 5.29, 24.29], [2.61, 8.54, 24.95], [-5.66, 6.55, 24.64], [1.44, 9.78, 25.16], [-3.74, 5.05, 25.58], [3.54, 5.48, 6.67], [-3.5, 7.4, 8.64], [1.81, 3.47, 7.47], [-2.55, 8.46, 7.94], [2.73, 4.82, 7.79], [-5.01, 7.83, 8.49], [-0.79, 12.7, 8.58], [1.31, 2.27, 8.36], [3.58, 4.31, 9.15], [1.1, 2.71, 9.92], [3.59, 4.7, 10.68], [-3.16, 7.68, 10.59], [4.59, 5.97, 10.96], [-2.26, 9.08, 11.11], [2.18, 5.14, 11.31], [-3.29, 10.23, 11.54], [6.03, 6.33, 11.53], [1.11, 1.92, 12.37], [5.98, 6.65, 13.11], [1.13, 2.18, 13.96], [4.11, 5.11, 14.11], [2.09, 3.44, 14.28], [5.05, 6.4, 14.4], [-2.78, 9.36, 14.51], [-5.64, 7.69, 14.69], [3.57, 3.78, 14.83], [5.98, 6.16, 15.69], [3.54, 4.04, 16.43], [6.01, 6.42, 17.28], [1.67, 2.51, 17.43], [-2.78, 7.68, 17.6], [2.61, 3.8, 17.72], [4.53, 6.76, 17.83], [-0.76, 11.92, 18.01], [1.13, 1.18, 18.16], [3.54, 3.55, 19.01], [1.11, 1.44, 19.75], [3.53, 3.81, 20.61], [6.41, 6.76, 20.6], [4.48, 5.08, 20.88], [-2.21, 8.08, 21.09], [2.05, 4.16, 21.14], [-3.21, 9.33, 21.32], [-1.34, 12.26, 21.38], [-6.43, 7.51, 22.28], [5.95, 5.62, 22.98], [-6.11, 7.89, 23.8], [3.88, 4.17, 23.89], [2.31, 2.2, 23.73], [5.0, 5.28, 24.23], [-2.59, 8.6, 24.61], [4.29, 6.69, 24.66], [-3.89, 9.66, 24.77], [-1.48, 11.63, 25.52], [-1.33, 5.48, 6.67], [6.24, 7.4, 8.64], [-3.07, 3.47, 7.47], [-0.11, 1.62, 7.94], [-2.14, 4.82, 7.79], [4.74, 7.83, 8.49], [1.65, 5.86, 8.58], [3.75, 9.11, 8.36], [-1.29, 4.31, 9.15], [3.54, 9.55, 9.92], [-1.28, 4.7, 10.68], [-0.72, 0.84, 10.59], [-0.29, 5.97, 10.96], [0.17, 2.24, 11.11], [-2.69, 5.14, 11.31], [-0.86, 3.39, 11.54], [1.16, 6.33, 11.53], [3.54, 8.76, 12.37], [1.11, 6.65, 13.11], [3.57, 9.02, 13.96], [-0.76, 5.11, 14.11], [-2.78, 3.44, 14.28], [0.17, 6.4, 14.4], [-0.35, 2.52, 14.51], [4.11, 7.69, 14.69], [-1.31, 3.78, 14.83], [1.11, 6.16, 15.69], [-1.33, 4.04, 16.43], [1.13, 6.42, 17.28], [4.11, 9.35, 17.43], [-0.35, 0.84, 17.6], [-2.26, 3.8, 17.72], [-0.35, 6.76, 17.83], [1.67, 5.08, 18.01], [3.57, 8.02, 18.16], [-1.33, 3.55, 19.01], [3.54, 8.28, 19.75], [-1.31, 3.82, 20.61], [1.66, 6.76, 20.66], [-0.37, 5.1, 20.92], [0.09, 1.15, 20.97], [-2.79, 4.14, 21.15], [-0.75, 2.48, 21.31], [1.12, 5.45, 21.43], [3.41, 7.76, 22.39], [1.09, 5.84, 23.0], [3.81, 8.07, 23.92], [-0.38, 3.98, 24.04], [-2.35, 2.34, 23.97], [0.25, 5.43, 24.32], [-0.06, 1.43, 24.75], [-0.93, 6.55, 24.57], [-1.1, 2.78, 24.97], [1.22, 5.58, 25.6], [-1.6, 7.88, 38.2], [1.34, 9.24, 37.94], [0.6, 7.18, 36.61], [-0.86, 9.92, 36.6], [1.33, 9.24, 35.02], [-1.59, 7.87, 34.98], [-0.86, 9.92, 33.41], [0.6, 7.19, 33.4], [-1.59, 7.88, 31.8], [1.33, 9.24, 31.84], [0.59, 7.23, 30.17], [-0.83, 9.91, 30.19], [1.32, 9.19, 28.56], [-1.55, 7.87, 28.57], [-0.77, 10.17, 26.83], [0.63, 7.0, 27.19], [2.79, 6.51, 38.2], [5.73, 7.87, 37.94], [4.99, 5.82, 36.61], [3.53, 8.55, 36.6], [5.72, 7.87, 35.02], [2.79, 6.5, 34.98], [3.52, 8.56, 33.41], [4.99, 5.82, 33.4], [2.78, 6.49, 31.82], [5.71, 7.86, 31.86], [5.0, 5.82, 30.21], [3.5, 8.53, 30.24], [5.76, 7.84, 28.64], [2.79, 6.48, 28.64], [3.59, 8.5, 27.01], [5.05, 5.77, 27.22], [-3.06, 3.77, 38.2], [-0.12, 5.13, 37.94], [-0.86, 3.08, 36.61], [-2.32, 5.82, 36.6], [-0.13, 5.13, 35.02], [-3.06, 3.77, 34.98], [-2.33, 5.82, 33.41], [-0.86, 3.08, 33.4], [-3.07, 3.78, 31.84], [-0.13, 5.15, 31.85], [-0.86, 3.08, 30.29], [-2.34, 5.85, 30.24], [-0.14, 5.16, 28.7], [-3.11, 3.75, 28.74], [-2.51, 5.67, 26.96], [-1.01, 3.09, 27.45], [1.33, 2.41, 38.2], [-3.05, 10.6, 37.94], [-3.79, 8.55, 36.61], [2.06, 4.45, 36.6], [-3.06, 10.61, 35.02], [1.33, 2.4, 34.98], [2.06, 4.45, 33.41], [-3.78, 8.56, 33.4], [1.36, 2.41, 31.83], [-3.05, 10.61, 31.84], [-3.75, 8.57, 30.17], [2.08, 4.45, 30.23], [-3.0, 10.62, 28.64], [1.33, 2.42, 28.64], [2.11, 4.41, 26.95], [-3.77, 8.68, 27.23], [-0.14, 11.98, 38.2], [-4.51, 6.5, 37.94], [2.06, 11.29, 36.61], [-6.71, 7.19, 36.6], [-4.52, 6.5, 35.02], [-0.13, 11.98, 34.98], [-6.71, 7.19, 33.41], [2.06, 11.29, 33.4], [-0.12, 11.96, 31.81], [-4.51, 6.51, 31.83], [2.05, 11.28, 30.2], [-6.69, 7.2, 30.21], [-4.53, 6.58, 28.65], [-0.09, 12.02, 28.64], [-6.65, 7.28, 26.78], [2.08, 11.22, 27.21]], "largest_force_eV_per_A": 0.043}, "notes_on_the_results": {"warnings": ["The slab of SiO₂ carries a field, by which its levels are put 0.52 eV higher at the interface than in its middle. The values are less sure for that.", "Alone, the slab of SiO₂ has states deep in its gap, as a face that isn't fully reconstructed does. Its bare levels, the dipole and the work may therefore be far from a real surface's, and so may the line-up where the crystals hardly bond.", "Alone, the slab of SiO₂ has rearranged, moving an atom of O by 1.9 Å. Its bare levels are that slab's, and the work is measured against it.", "The method joins the film to the table's slab again only where under 0.5 J/m² of work is left, so this joined cell is the search's own, and may not be the lowest. A lower one would have a higher work, and could have another line-up and dipole.", "The comparison with measurements had each search's own bare slabs and joined cell, so it doesn't test a work that is found this way."]}, "run_times": ["structure search with the learned potential PET-MAD and D3 (242 atoms): 942 s on 16 vCPUs (AMD EPYC).", "r²SCAN+rVV10 potentials and edges of a bulk crystal in our DFT code (9 atoms): 8 s on 16 vCPUs (AMD EPYC).", "HSE06 band edges of a bulk crystal in our DFT code (9 atoms): 16 s on 16 vCPUs (AMD EPYC).", "r²SCAN+rVV10 relaxation of a slab in our DFT code, 3 runs (80 to 242 atoms): 241 to 1,365 s each on 16 vCPUs (AMD EPYC, Intel Xeon).", "r²SCAN+rVV10 single point of a slab in our DFT code (242 atoms): 1,293 s on 60 vCPUs (Intel Xeon).", "r²SCAN+rVV10 single point of a slab in our DFT code, 2 runs (80 to 162 atoms): 175 to 193 s each on 16 vCPUs (AMD EPYC, Intel Xeon).", "r²SCAN+rVV10 single point of the table's slab in our DFT code (162 atoms): 170 s on 16 vCPUs (Intel Xeon).", "HSE06 band edges of SiO₂, at listed points and over the zone, in our DFT code (9 atoms): 8 s on 16 vCPUs (AMD EPYC)."]}